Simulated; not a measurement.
{"formula": "RbPb2Cl5", "space_group": "P2_1/c", "property": "relaxed structure and ground state", "method": {"name": "r²SCAN0", "program": "dft", "in_general": "The crystal is relaxed with density functional theory in a plane-wave PAW code, using r²SCAN0, a hybrid of r²SCAN with a quarter of exact exchange, with spin. DFT starts from a learned potential's guess (PET-MAD or PET-OMat) where that lies near the starting structure, and from the starting structure too where the guess goes far. A few collinear magnetic orders are tried wherever a moment survives, and the relaxation keeps the starting symmetry unless such an order lowers it. All this is at 0 K, for perfectly ordered crystals, without zero-point energy, spin–orbit coupling, a Hubbard U or long-range dispersion forces. Here r²SCAN relaxes each crystal first and searches its magnetic orders. r²SCAN0 then relaxes it again on a coarser k-mesh, and its energy is corrected to the usual mesh by the change that r²SCAN shows between the two. In HSE06, where we tested it, that leaves an error of about 2 meV per atom in an insulator, and up to 20 in a metal. Where both functionals give a crystal no moments and a gap of over 0.15 eV, and r²SCAN shows that the coarser mesh displaces its structure, that is corrected in the same way.", "caveats": ["Spin–orbit coupling, which is left out, may narrow this gap. In our tests on 186 insulators with lead, pooled over methods from PBE and r²SCAN to hybrids and G₀W₀, it took 0.3 eV off the gap in the median, and up to 1.4."]}, "structure": {"cell": {"a": 8.996, "b": 8.062, "c": 12.6, "beta": 90.18}, "sites": [["Rb", "4e", 0.0107, 0.0568, 0.3316], ["Pb", "4e", 0.2472, 0.5618, 0.4951], ["Pb", "4e", 0.49, 0.0022, 0.6737], ["Cl", "4e", 0.0401, 0.1784, 0.0738], ["Cl", "4e", 0.2718, 0.1473, 0.811], ["Cl", "4e", 0.2717, 0.6858, 0.7187], ["Cl", "4e", 0.2853, 0.5439, 0.9979], ["Cl", "4e", 0.4573, 0.1654, 0.0989]], "relaxed_in": "r²SCAN0", "starting_structure": "a guess, made by putting other elements into another crystal's structure, and relaxing or resizing it with learned potentials", "before_relaxation": {"space_group": "P2_1/c", "cell": {"a": 9.014, "b": 8.106, "c": 12.666, "beta": 90.12}, "sites": [["Rb", "4e", 0.0114, 0.0579, 0.3317], ["Pb", "4e", 0.2475, 0.5637, 0.4949], ["Pb", "4e", 0.4895, 0.0015, 0.6751], ["Cl", "4e", 0.0392, 0.1801, 0.0738], ["Cl", "4e", 0.2688, 0.1462, 0.8108], ["Cl", "4e", 0.2717, 0.6862, 0.7178], ["Cl", "4e", 0.2874, 0.5456, 0.9974], ["Cl", "4e", 0.4582, 0.1634, 0.1008]]}}, "values": {"volume_Å3_per_atom": 28.56, "density_g_per_cm3": 4.92, "formation_energy_eV_per_atom": -1.64, "band_gap_eV": 5.61, "least_direct_gap_eV": 5.76, "magnetic_order": "none"}, "notes_on_the_results": {"notes": ["Relaxed RbPb₂Cl₅: space group P2_1/c, 32 atoms in the primitive cell, 28.56 Å³ per atom, 4.92 g/cm³", "Neighbours: Rb has 9 Cl at 3.31 to 3.73 Å. Pb1 has 7 Cl at 2.87 to 3.20 Å. Pb2 has 7 Cl at 2.86 to 3.27 Å [1 more Cl at 3.58 Å]. Cl1 has 2 Pb at 2.87 and 2.88 Å (105° apart) and 3 Rb (1 at 3.31, 1 at 3.40 and 1 at 3.73 Å). Cl2 has 2 Pb at 2.87 and 2.88 Å (108° apart) and 2 Rb at 3.36 and 3.52 Å. Cl3 has 3 Pb (1 at 2.93, 1 at 3.00 and 1 at 3.27 Å) and 2 Rb at 3.34 and 3.37 Å. Cl4 has 3 Pb (1 at 2.90, 1 at 2.98 and 1 at 3.20 Å) and 2 Rb at 3.33 and 3.43 Å. Cl5 has 4 Pb at 2.86 to 3.20 Å.", "Formation energy: −1.640 eV per atom, from bcc Rb (space group Im-3m), fcc Pb (space group Fm-3m) and Cl₂ molecules.", "Magnetism: no moments.", "r²SCAN had relaxed the crystal to 28.68 Å³ per atom.", "Band gap (r²SCAN0): 5.61 eV, indirect, from Γ to a point near k = (0.07, 0.4, 0.38). The least direct gap is 5.76 eV, at a point near k = (0.13, 0.27, 0.2). Spin–orbit coupling, which is left out, may narrow this gap. In our tests on 186 insulators with lead, pooled over methods from PBE and r²SCAN to hybrids and G₀W₀, it took 0.3 eV off the gap in the median, and up to 1.4. On this structure r²SCAN's gap is 4.09 eV, and its least direct gap is 4.23 eV. Here k is in the reciprocal axes of the conventional cell."]}, "run_times": {"this_calculation": ["The learned potential PET-MAD, first guess at the structure, which DFT may not use (32 atoms): 14 s on 4 vCPUs (AMD EPYC).", "r²SCAN single point, 2 runs (32 atoms): 14 s (48 k-points) and 25 s (12 k-points, spin-polarised) on 16 vCPUs.", "r²SCAN single point (32 atoms, 4 k-points): 13 s on 4 vCPUs (AMD EPYC).", "r²SCAN relaxation, 2 runs (32 atoms): 11 s (12 k-points, 5 steps) and 36 s (48 k-points, 2 steps) on 16 vCPUs.", "r²SCAN0 relaxation (32 atoms, 4 k-points, 6 steps): 2.7 min on 16 vCPUs (Intel Xeon).", "r²SCAN single point with band energies, 4 runs (32 atoms, 12 k-points): from 26 s (bands at 21 k-points) to 43 s (bands at 76 k-points) on 16 vCPUs, summing to 2.2 min.", "r²SCAN0 single point with band energies (32 atoms, 8 k-points, bands at 2 k-points): 50 s on 32 vCPUs (Intel Xeon).", "Together these used 2.2 vCPU-hours."]}}